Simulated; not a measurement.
{"formula": "Rb3LaTe2O9", "space_group": "P6_3/mmc", "property": "orbital make-up of the electronic states", "method": {"name": "r²SCAN, with Löwdin's projections of the states", "program": "our DFT code", "known_error": "In our tests on 61 crystals, our DFT code and VASP agreed within 0.05 eV on a centre and 1 point on a share nine times in ten, but another choice of orbitals often changes a share by 10 to 60% of itself, and typically moves a centre by 0.1 eV, or by 0.3 for an early metal's d and 0.7 for a metal's p."}, "notes": ["Our DFT code projects the states on free atoms' orbitals, made orthogonal by Löwdin's method, and our own script averages over energy, so counts and shares are approximate.", "A shell's centre is the mean energy of the middle 80% of its filled states, over all its element's atoms, and its marks are the means around their 10% and 90% points. Its count includes its share of the bonds, so a formally empty shell has one too.", "What a shell has below the lowest energy that is counted, as in the 2s bands of N, O and F, is left out, so its count can be short.", "Energies are from the valence-band top, and states are counted down to −12 eV, or −17 for Rb 4p and Te 5s. A shell may have gaps between its marks, so its centre is a mean and needn't be a level. Weight in a distant band can pull a mark far out, and the centre too.", "The shares of the highest filled and the lowest empty state are means over any states that are degenerate with them. Those within 0.3 eV can differ, since a flatter band nearby can outweigh that state.", "The rest of the states lies in shells that aren't named, such as most elements' outer s, or in no orbital, as between the atoms. At the lowest empty state it is so large that the named shells are a poor description. Most metals' empty p shells aren't projected on, so their neighbours' counts and shares take in part of that weight.", "The d shell of La is wide enough to take in part of the neighbours' states, so its weight in the filled states can be too high.", "The f shell of La is empty in the free atom, so its count is mixed in from other states, and its weight in the filled states depends much on the projection.", "These states are calculated without spin–orbit coupling, which would split Rb 4p and Te 5p.", "The remaining notes are on the crystal's structure and ground state.", "The gap in r²SCAN is typically 20 to 30% too narrow, by our tests."], "structure": {"cell": {"a": 6.199, "c": 14.914}, "sites": [["Rb", "2b", 0, 0, 0.25], ["Rb", "4f", "1/3", "2/3", 0.1062], ["La", "2a", 0, 0, 0], ["Te", "4f", "1/3", "2/3", 0.6547], ["O", "6h", 0.5318, 0.0636, 0.25], ["O", "12k", 0.1824, 0.3648, 0.5914]], "relaxed_in": "r²SCAN", "starting_structure": "a guess, made by putting other elements into another crystal's structure, and relaxing or resizing it with learned potentials"}, "values": {"filled_shells": {"Rb 4p": {"electrons_per_atom": 6.0, "centre_eV": -8.81, "lower_mark_eV": -9.0, "upper_mark_eV": -8.5}, "La 5d": {"electrons_per_atom": 1.2, "centre_eV": -2.82, "lower_mark_eV": -7.2, "upper_mark_eV": -1.2}, "La 4f": {"electrons_per_atom": 0.2, "centre_eV": -1.79, "lower_mark_eV": -4.9, "upper_mark_eV": -0.7}, "Te 5s": {"electrons_per_atom": 0.7, "centre_eV": -9.02, "lower_mark_eV": -10.6, "upper_mark_eV": -8.0}, "Te 5p": {"electrons_per_atom": 1.3, "centre_eV": -4.83, "lower_mark_eV": -5.6, "upper_mark_eV": -3.9}, "O 2p": {"electrons_per_atom": 5.0, "centre_eV": -1.94, "lower_mark_eV": -5.2, "upper_mark_eV": -0.5}}, "shares_within_0.3_eV_of_the_valence_band_top_percent": {"O 2p": 98, "the rest": 1}, "shares_within_0.3_eV_of_the_conduction_band_bottom_percent": {"O 2p": 38, "Te 5s": 29, "La 5d": 8, "La 4f": 2, "the rest": 23}, "shares_of_the_highest_filled_state_percent": {"O 2p": 99, "the rest": 1}, "shares_of_the_lowest_empty_state_percent": {"O 2p": 33, "Te 5s": 21, "the rest": 46}}, "ground_state": {"method": "r²SCAN", "program": "our DFT code", "energy_above_hull_meV_per_atom": 0, "magnetic_order": "none"}, "notes_on_the_results": {"notes": ["The highest energy at which Rb 4p holds most of the states is −8.53 eV, and the next band begins 0.20 eV above that."]}, "run_times": {"this_property": ["Our DFT code, r²SCAN single point with density of states (30 atoms, 75 k-points, 484-point k-mesh for the density of states): 47 s on 16 vCPUs (Intel Xeon)."]}}